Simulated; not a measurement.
{"formula": "LiSr2TcN4", "space_group": "P2_1/m", "property": "orbital make-up of the electronic states", "method": {"name": "r²SCAN, with Löwdin's projections of the states", "program": "our DFT code", "known_error": "In our tests on 61 crystals, our DFT code and VASP agreed within 0.05 eV on a centre and 1 point on a share nine times in ten, but another choice of orbitals often changes a share by 10 to 60% of itself, and typically moves a centre by 0.1 eV, or by 0.3 for an early metal's d and 0.7 for a metal's p."}, "notes": ["Our DFT code projects the states on free atoms' orbitals, made orthogonal by Löwdin's method, and our own script averages over energy, so counts and shares are approximate.", "A shell's centre is the mean energy of the middle 80% of its filled states, over all its element's atoms, and its marks are the means around their 10% and 90% points. Its count includes its share of the bonds, so a formally empty shell has one too.", "What a shell has below the lowest energy that is counted, as in the 2s bands of N, O and F, is left out, so its count can be short.", "Energies are from the valence-band top, and states are counted down to −12 eV. A shell may have gaps between its marks, so its centre is a mean and needn't be a level. Weight in a distant band can pull a mark far out, and the centre too.", "The shares of the highest filled and the lowest empty state are means over any states that are degenerate with them. Those within 0.3 eV can differ, since a flatter band nearby can outweigh that state.", "The rest of the states lies in shells that aren't named, such as most elements' outer s, or in no orbital, as between the atoms. Most metals' empty p shells aren't projected on, so their neighbours' counts and shares take in part of that weight.", "The empty d shell of Sr is projected on for the shares, and not for the counts.", "The d shell of Sr is wide enough to take in part of the neighbours' states, so its weight in the filled states can be too high.", "The remaining notes are on the crystal's structure and ground state.", "The gap in r²SCAN is typically 20 to 30% too narrow, by our tests."], "values": {"filled_shells": {"Tc 4d": {"electrons_per_atom": 4.6, "centre_eV": -4.16, "lower_mark_eV": -4.6, "upper_mark_eV": -3.7}, "N 2p": {"electrons_per_atom": 4.3, "centre_eV": -2.01, "lower_mark_eV": -4.3, "upper_mark_eV": -0.5}}, "shares_within_0.3_eV_of_the_valence_band_top_percent": {"N 2p": 93, "Sr 4d": 4, "the rest": 3}, "shares_within_0.3_eV_of_the_conduction_band_bottom_percent": {"Tc 4d": 43, "N 2p": 25, "Sr 4d": 23, "the rest": 9}, "shares_of_the_highest_filled_state_percent": {"N 2p": 96, "Sr 4d": 1, "the rest": 2}, "shares_of_the_lowest_empty_state_percent": {"Tc 4d": 44, "Sr 4d": 24, "N 2p": 22, "the rest": 9}}, "structure": {"cell": {"a": 6.14, "b": 5.811, "c": 6.879, "beta": 106.35}, "sites": [["Li", "2e", 0.193, 0.25, 0.3102], ["Sr", "2e", 0.721, 0.25, 0.4327], ["Sr", "2e", 0.76, 0.25, 0.9433], ["Tc", "2e", 0.2157, 0.25, 0.7977], ["N", "2e", 0.3791, 0.25, 0.0605], ["N", "2e", 0.3989, 0.25, 0.6288], ["N", "4f", 0.0293, 0.0055, 0.7477]], "relaxed_in": "r²SCAN", "starting_structure": "a guess, made by putting other elements into another crystal's structure, and relaxing or resizing it with learned potentials"}, "ground_state": {"method": "r²SCAN", "program": "our DFT code", "energy_above_hull_meV_per_atom": 0, "magnetic_order": "none"}, "run_times": {"this_property": ["Our DFT code, r²SCAN single point with density of states, 2 runs (16 atoms, 100 k-points, 900-point k-mesh for the density of states): 43 to 53 s each on 16 vCPUs (Intel Xeon).", "Of these, the runs added for the analysis of the shells (methods run: r²SCAN) used 14 vCPU-minutes.", "Of these, the runs added for the analysis of the band edges (methods run: r²SCAN) used 11 vCPU-minutes.", "A calculation may also rest on runs that weren't added for it."]}}